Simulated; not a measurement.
{"property": "nucleation of a metal on a surface: a small cluster, flat against heaped", "metal": "Sb", "atoms": 5, "substrate": "bare GaAs(110)", "series": ["Sb clusters on bare GaAs(110), by the number of atoms", "Clusters of 5 atoms on bare GaAs(110), by the metal", "Clusters of 5 Sb atoms, by the substrate"], "slab": "The slab was cut from the bulk crystal, with 5 atomic layers and a bare, relaxed back. The lowest 2 are held. Its cell has 60 atoms.", "method": "Plane-wave PAW DFT, with a dipole correction, a 2×2 k-mesh shifted off Γ and 0.03 eV of Gaussian smearing, from which the energies are extrapolated to none. r²SCAN+rVV10 (cutoff 450 eV) chose the structures. PBEsol (420 eV) and rev-vdW-DF2 (420 eV) relaxed those again wherever they give a value, with no wider search. All are on r²SCAN+rVV10's lattice. In the DFT code each final energy had a search for lower electronic states with collinear spins, which doesn't try every magnetic order. There is no spin–orbit, zero-point or thermal term, and no vibrations were calculated. The free atom is in each method's lowest state, which needn't be the real atom's.", "search": "The learned potentials PET-MAD-S v1.6.0 and PET-OMat-S v1.0.0 (with D3) and a third one relaxed 470 random, grown and altered starts, and any that split or came within 4.3 Å of its periodic image was dropped. r²SCAN+rVV10 at 450 eV on a 1×1 k-mesh shifted off Γ began to relax 24 of their low structures, and went on with 8, of which 3 had the full settings. A potential also chose some of the relaxations' steps, but every structure here ends on DFT's own forces (at most 0.06 eV/Å, or 0.08 in the other relaxed methods).", "definitions": "A cluster is heaped if an atom sits on top of others, or stands over 1.2 Å above one and clearly further from the slab, so an upright one counts. Any other is called flat, and can be tilted, puckered or even three-dimensional. Either may be a saddle. One under which a bond of the slab has parted counts apart, as reacted. Reactions, alloying and defects weren't searched for. But for their difference, the energies are of the lower of flat and heaped, and a positive binding is a gain.", "known_errors": "This method missed our own marks against measurements. In r²SCAN+rVV10, dimers' binding on metals had a median error of 47% (0.09 eV; always guessing the measured median gives 34%), too strong in 6 of 14, with the right sign in 10 of 11 changes over 0.1 eV. Lone atoms' binding, nearly all on metals, had a median error of 26% (0.53 eV; always guessing the measured median gives 15%), too strong in 21 of 26, with the right sign in 48 of 62 changes over 0.1 eV. Whether the flat cluster of six is the lower gave the observed wetting in 50 of 59 pairs, and wrongly said 'wets' in 9 and 'does not wet' in 0, while guessing that metals alone are wetted gets 50. No nitride, silica or passivated face was among these. A search of twice the effort from another seed, on 25 random pairs of this sort, ended over 0.1 eV lower for 8 of 129 structures and as much higher for 1 (by at most 1.2 eV, or 11% of that one's binding against free atoms). It found 6 forms that the first hadn't, and missed 3. With a denser mesh (and a metal one layer thicker) or a wider sheet, the binding per atom of 12 clusters of four against free atoms moved by at most 0.09 eV (2%). Heaped less flat moved by at most 0.11 eV (10% of its mean size), but for one case whose new search missed the lowest heap, by 2.0 eV.", "note": "Its flat form's atoms differ in height by 0.9 Å, so that form isn't a level layer.", "energies_eV": {"heaped less flat, for the whole cluster (positive if flat is lower)": {"r²SCAN+rVV10": -0.12, "PBEsol": -0.2, "rev-vdW-DF2": -0.19}, "binding per atom, against lone adatoms": {"r²SCAN+rVV10": 0.84, "PBEsol": 0.79, "rev-vdW-DF2": 0.76}, "binding of the last atom, against a lone adatom": {"r²SCAN+rVV10": 0.6, "PBEsol": 0.54, "rev-vdW-DF2": 0.5}, "binding per atom, against free atoms": {"r²SCAN+rVV10": 2.75, "PBEsol": 3.01, "rev-vdW-DF2": 2.86}, "binding against two clusters, of 3 and 2 atoms": {"r²SCAN+rVV10": 1.48, "PBEsol": 1.41, "rev-vdW-DF2": 1.43}}, "agreement_on_the_sign": {"heaped less flat, for the whole cluster (positive if flat is lower)": "all 3 methods agree", "binding per atom, against lone adatoms": "all 3 methods agree"}, "structures_in_r²SCAN+rVV10": {"surface_cell_ang": [[11.98, 0.0], [0.0, 11.3]], "flat": {"shape": "three-dimensional", "raised_atoms": 0, "distances_between_neighbours_ang": [2.81, 2.9, 2.91, 2.94], "each_atom's_nearest_in_the_slab_ang": ["As 2.62", "As 2.63", "Ga 2.63", "Ga 2.72", "Ga 2.77, As 2.77"], "heights_over_the_clean_slab's_highest_atom_but_H_ang": [1.34, 2.03, 2.25, 2.14, 1.57], "largest_move_of_a_slab_atom_but_H_ang": 0.71, "bader_charge_e": 0.21, "atoms'_Hirshfeld_moments_muB": [0.6, 0.0, 0.0, 0.0, 0.0], "moment_of_the_cell_muB": 1.0, "highest_filled_and_lowest_empty_level_on_the_mesh_from_the_vacuum_eV": [-5.26, -4.56], "binding_within_the_cluster_lifted_off_and_frozen_eV": 7.44, "binding_of_that_frozen_cluster_to_the_slab_eV": 6.19, "distance_to_its_periodic_image_ang": 6.0, "atoms_from_its_middle_ang": ["Sb 3.18 1.99 -0.52", "Sb -1.31 0.63 0.16", "Sb -0.01 -2.01 0.39", "Sb 0.61 2.79 0.27", "Sb -2.47 -3.40 -0.30"], "nearest_slab_atoms_ang": ["As 2.61 0.04 -2.18", "As -1.48 -0.01 -2.38", "Ga 0.52 -1.38 -2.11", "Ga 0.57 4.35 -1.95", "Ga -3.40 -1.55 -2.14", "As -1.55 -5.39 -1.99", "Ga 4.37 4.52 -2.36"]}, "heaped": {"shape": "three-dimensional", "raised_atoms": 1, "distances_between_neighbours_ang": [2.83, 2.87, 2.87, 2.88, 2.93], "each_atom's_nearest_in_the_slab_ang": ["Ga 2.67", "As 2.59", "As 2.71, Ga 2.77", "Ga 2.67", "As 3.98"], "heights_over_the_clean_slab's_highest_atom_but_H_ang": [1.71, 1.75, 1.52, 2.03, 3.36], "largest_move_of_a_slab_atom_but_H_ang": 0.83, "bader_charge_e": 0.13, "atoms'_Hirshfeld_moments_muB": [0.0, 0.0, 0.0, 0.1, 0.3], "moment_of_the_cell_muB": 1.0, "highest_filled_and_lowest_empty_level_on_the_mesh_from_the_vacuum_eV": [-5.26, -4.69], "binding_within_the_cluster_lifted_off_and_frozen_eV": 8.43, "binding_of_that_frozen_cluster_to_the_slab_eV": 5.31, "distance_to_its_periodic_image_ang": 6.3, "atoms_from_its_middle_ang": ["Sb 0.61 -2.52 -0.36", "Sb -0.41 2.08 -0.33", "Sb 2.37 2.76 -0.55", "Sb -2.20 -2.01 -0.04", "Sb -0.38 -0.31 1.29"], "nearest_slab_atoms_ang": ["As -0.69 0.75 -2.53", "Ga -2.74 -0.59 -2.24", "Ga 1.18 -0.81 -2.34", "As 3.10 0.80 -2.29", "Ga 1.74 4.82 -2.29", "As -0.38 -4.98 -2.22"]}}, "lone_adatom": {"binding_against_the_free_atom_eV": {"r²SCAN+rVV10": 1.91, "PBEsol": 2.22, "rev-vdW-DF2": 2.1}, "in_r²SCAN+rVV10": {"each_atom's_nearest_in_the_slab_ang": ["As 2.75, Ga 2.88, Ga 2.88"], "heights_over_the_clean_slab's_highest_atom_but_H_ang": [1.02], "largest_move_of_a_slab_atom_but_H_ang": 0.42, "bader_charge_e": 0.05, "atoms'_Hirshfeld_moments_muB": [0.6], "moment_of_the_cell_muB": 1.0, "highest_filled_and_lowest_empty_level_on_the_mesh_from_the_vacuum_eV": [-5.18, -4.4]}}, "free_atom's_unpaired_electrons": {"r²SCAN+rVV10": 3.0, "PBEsol": 3.0, "rev-vdW-DF2": 3.0, "HSE06+D3(BJ)": 3.0}, "clean_slab_in_r²SCAN+rVV10": {"band_edges_from_the_vacuum_on_a_2x2_mesh_through_Gamma_eV": [-5.17, -4.16]}, "other_runs": "Those of the lone adatom, the clean slab and the other references are in this pair's record of two atoms, and each smaller cluster's in its own.", "run_times": ["relaxations with a learned potential, and not DFT, 5 runs (65 atoms): 1 to 9 s each on one shared H100.", "search for a cluster's structures on the learned potential PET-MAD-S v1.6.0 (65 atoms): 337 s on 8 vCPUs (AMD EPYC).", "search for a cluster's structures on the learned potential PET-OMat-S v1.0.0 (65 atoms): 302 s on 8 vCPUs (AMD EPYC).", "r²SCAN+rVV10 points of a first look at a cluster, in the DFT code, 13 runs (65 atoms): 88 to 179 s each on 8 vCPUs (AMD EPYC, AMD EPYC 9755, Intel Xeon).", "r²SCAN+rVV10 points of a first look at a cluster (first steps chosen on PET-MAD-S v1.6.0, corrected to them), in the DFT code, 9 runs (65 atoms): 119 to 229 s each on 8 vCPUs (AMD EPYC, AMD EPYC 9755, Intel Xeon).", "r²SCAN+rVV10 points of a first look at a cluster (first steps chosen on PET-OMat-S v1.0.0, corrected to them), in the DFT code, 2 runs (65 atoms): 154 to 337 s each on 8 vCPUs (AMD EPYC, AMD EPYC 9755).", "r²SCAN+rVV10 points that relax a cluster (first steps chosen on PET-OMat-S v1.0.0, corrected to them), in the DFT code, 2 runs (65 atoms): 212 to 231 s each on 8 vCPUs (Intel Xeon).", "r²SCAN+rVV10 points that relax a cluster (first steps chosen on PET-MAD-S v1.6.0, corrected to them), in the DFT code, 2 runs (65 atoms): 182 to 201 s each on 8 vCPUs (AMD EPYC).", "r²SCAN+rVV10 points that relax a cluster, in the DFT code (65 atoms): 61 s on 8 vCPUs (AMD EPYC).", "r²SCAN+rVV10 points that relax a cluster, with the search for lower states (first steps chosen on PET-OMat-S v1.0.0, corrected to them), in the DFT code (65 atoms): 586 s on 16 vCPUs (Intel Xeon).", "r²SCAN+rVV10 points that relax a cluster, with the search for lower states, in the DFT code (65 atoms): 442 s on 16 vCPUs (AMD EPYC).", "r²SCAN+rVV10 points that relax a cluster, with the search for lower states (first steps chosen on PET-MAD-S v1.6.0, corrected to them), in the DFT code (65 atoms): 311 s on 16 vCPUs (AMD EPYC).", "PBEsol points that relax a cluster, with the search for lower states (first steps chosen on PET-OMat-S v1.0.0, corrected to them), in the DFT code (65 atoms): 207 s on 16 vCPUs (AMD EPYC).", "rev-vdW-DF2 points that relax a cluster, with the search for lower states (first steps chosen on PET-OMat-S v1.0.0, corrected to them), in the DFT code (65 atoms): 629 s on 16 vCPUs (Intel Xeon).", "r²SCAN+rVV10 single points of a cluster lifted off its slab, with the search for lower states, in the DFT code, 2 runs (5 atoms): 46 to 114 s each on 8 vCPUs (AMD EPYC).", "PBEsol points that relax a cluster, with the search for lower states (first steps chosen on PET-MAD-S v1.6.0, corrected to them), in the DFT code (65 atoms): 173 s on 16 vCPUs (AMD EPYC).", "rev-vdW-DF2 points that relax a cluster, with the search for lower states (first steps chosen on PET-MAD-S v1.6.0, corrected to them), in the DFT code (65 atoms): 172 s on 16 vCPUs (AMD EPYC)."]}